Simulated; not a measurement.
{"material": "Fm-3m CaSe(100) on I-42d CdGeAs₂(100)", "family": "junctions of semiconductors and insulators", "design": {"substrate": "CdGeAs2", "film": "CaSe", "fit": 1}, "method": "One abrupt interface between two stoichiometric slabs in vacuum, at 0 K, with the film strained to the substrate. Indices are on the axes of each space group's standard setting. Each crystal was relaxed beforehand in r²SCAN+rVV10 in VASP. The learned potential PET-MAD ranked its faces and endings, and with D3 chose the arrangement, and but for magnetic metals and some other magnets set the film's thinning and inner displacements and each slab's far face, which DFT holds as they are. r²SCAN+rVV10 in our DFT code (PAW, 480 eV, dipole correction) relaxed up to 6 Å on each side of the interface, and the same atoms of each slab alone, for up to three pairs of endings. The values are those of the pair with the highest work of separation less the cost of its two cuts, which is the potential's less what the bare slabs gain in DFT. Band edges are those of the unstrained bulk crystals in HSE06, plus any spin–orbit shift from r²SCAN in VASP, lined up by the atoms' potentials in each slab's middle, and followed to the interface along any field there.", "check_against_measurements": {"summary": "The valence offsets were compared with published measurements on 103 pairs, whatever face was measured, and the conduction offsets on 40, many of them derived from measured gaps. They were 0.91 and 0.93 eV off (root mean square). Half of the valence offsets were within 0.38 eV, but 19 missed by over 1 eV, and the worst by 3.9 eV. Sorted afterwards, those with a face that is said to be made neutral by a partly filled plane, or with a warning of a field, did no better than predicting no change, and those with a gap of over 6 eV were about 1.2 eV off. The work and the dipole are unchecked. About a fifth of the library was added after this comparison: most of its magnets, ordered alloys and semimetals, every crystal of over 24 atoms, and those with Pr, Nd or a noble gas.", "properties": {"valence offset": {"bar": "missed, with a mean error in a change of 0.92 eV, against a bar of 0.35 and 1.76 for predicting no change", "least_change_taken_as_resolved": "0.95 eV"}, "conduction offset": {"bar": "missed, with a mean error in a change of 0.70 eV, against a bar of 0.35 and 1.42 for predicting no change", "least_change_taken_as_resolved": "0.95 eV"}}}, "warnings": ["Nothing tests how far the two crystals would react in time, or whether this interface could be grown. Other faces, endings or oxygen contents can give very different values."], "caution": "Some of these results are doubtful; see the notes after them.", "substrate": {"formula": "CdGeAs2", "space_group": "I-42d", "lattice_lengths_A": [5.96, 5.96, 11.266], "face": "(100)", "cells_in_the_ending": 1, "outer_planes_before_relaxing": "CdGe, As₃ at 1.4 Å, As at 1.7 Å, Cd₂Ge₂ at 3.0 Å (the cut goes through a plane of Cd₂Ge₂, and leaves it partly filled, with CdGe)", "on_the_relaxed_bare_face": "each element's outermost atom lies at a depth of 0.0 Å for Ge, 1.3 Å for Cd and 1.5 Å for As", "hse06_gap_eV": 0.45, "r2scan_rvv10_gap_without_spin_orbit_coupling_eV": 0.15, "spin_orbit_coupling_included": true, "bare_ionisation_energy_eV": 4.57, "bare_electron_affinity_eV": 4.12}, "film": {"formula": "CaSe", "space_group": "Fm-3m", "lattice_lengths_A": [5.92, 5.92, 5.92], "face": "(100)", "cells_in_the_ending": 1, "outer_planes_before_relaxing": "CaSe, CaSe at 3.0 Å", "on_the_relaxed_bare_face": "each element's outermost atom lies at a depth of 0.0 Å for Se and 0.1 Å for Ca", "note": "The lattice lengths are the unstrained crystal's, and the bare levels the strained film's.", "hse06_gap_eV": 2.85, "r2scan_rvv10_gap_without_spin_orbit_coupling_eV": 2.46, "spin_orbit_coupling_included": true, "bare_ionisation_energy_eV": 4.95, "bare_electron_affinity_eV": 2.11}, "fit": "4 cells of CaSe(100) on 1 of CdGeAs₂(100), with [001] along [010], in 67.1 Å² and 120 atoms; the film is strained by +0.7% and −4.9% in the plane and +0.9% along its normal", "values": {"valence_offset_eV": -1.14, "conduction_offset_eV": 1.25, "work_of_separation_J_per_m2": 0.62, "shortest_distance_across_A": 2.66, "interface_dipole_eV": -0.76, "alignment": "straddling (type I), with the lower conduction edge in CdGeAs₂ and the higher valence edge in CdGeAs₂"}, "standard_errors": {}, "definitions": {"valence_offset_eV": "The film's valence edge less the substrate's.", "conduction_offset_eV": "The film's conduction edge less the substrate's.", "work_of_separation_J_per_m2": "The energy to part the interface into two relaxed slabs, with the film still strained.", "shortest_distance_across_A": "The shortest distance between an atom of the substrate and one of the film.", "interface_dipole_eV": "How far joining raises the film's levels against the substrate's, from where a common vacuum level puts them."}, "search": ["the learned potential PET-MAD, with D3's dispersion, relaxed 32 placings of 2 pairs of endings, and has a work of separation of 0.71 J/m² for this one", "CdGeAs₂ ends, before relaxing and in one cell of its face, in CdGe, As₃ at 1.4 Å, As at 1.7 Å, Cd₂Ge₂ at 3.0 Å (the cut goes through a plane of Cd₂Ge₂, and leaves it partly filled, with CdGe)", "CaSe ends, before relaxing and in one cell of its face, in CaSe, CaSe at 3.0 Å"], "other_endings": ["in the same DFT with CdGeAs₂ ending in As₂, Cd₂Ge₂ at 1.5 Å, As₃ at 2.9 Å (the cut goes through a plane of As₄, and leaves it partly filled, with As₂), which ranks 0.25 J/m² behind: valence offset −0.17 eV, conduction offset +2.22 eV, dipole −0.19 eV and work of separation 0.33 J/m², with a bare ionisation energy of 4.97 eV for CdGeAs₂ and Ca–As nearest across (its joined cell's furthest atom, of As, moved 1.06 Å)"], "bonding": "shortest distance across 2.66 Å (Se–Ge, the film's atom first); contacts within 1.17 times their covalent radii and 0.7 Å of both atoms' shortest: Se–Ge 1.5 per nm² at 2.66 Å, Se–Cd 1.5 per nm² at 2.93 Å, Ca–As 6.0 per nm² at 2.99–3.25 Å, Ca–Ge 1.5 per nm² at 3.30 Å, Ca–Cd 3.0 per nm² at 3.34 Å", "structure": {"cell_A": [[5.96, 0.0, 0.0], [0.0, 11.266, 0.0], [0.0, 0.0, 57.6]], "symbols": "Cd Ge As As As As Cd Cd Ge Ge As As As As Cd Cd Ge Ge As As As As Cd Cd Ge Ge As As As As Cd Cd Ge Ge As As As As Cd Cd Ge Ge As As As As Cd Cd Ge Ge As As As As Cd Cd Ge Ge As As As As Cd Ge Ca Se Ca Se Ca Se Ca Se Ca Se Ca Se Ca Se Ca Se Ca Se Ca Se Ca Se Ca Se Ca Se Ca Se Ca Se Ca Se Ca Se Ca Se Ca Se Ca Se Ca Se Ca Se Ca Se Ca Se Ca Se Ca Se Ca Se Ca Se", "substrate_atoms": 64, "positions_from_the_learned_potential_A": [[3.03, 8.52, 8.35], [2.38, 1.93, 7.0], [2.22, 3.55, 8.72], [3.95, 1.73, 8.88], [4.96, 6.93, 8.57], [1.2, 10.2, 8.89], [0.1, 2.87, 10.23], [3.17, 5.8, 10.18], [5.89, 8.48, 10.2], [2.9, 0.02, 10.33], [4.44, 9.88, 11.6], [1.32, 7.05, 11.69], [1.61, 1.42, 11.82], [4.48, 4.24, 11.88], [2.98, 8.45, 13.23], [5.96, 11.27, 13.23], [2.98, 2.82, 13.23], [5.96, 5.63, 13.23], [1.49, 4.22, 14.55], [4.3, 1.41, 14.72], [4.64, 7.04, 14.72], [1.49, 9.86, 14.89], [5.96, 2.82, 16.21], [2.98, 5.63, 16.21], [5.96, 8.45, 16.21], [2.98, 11.27, 16.21], [4.47, 9.86, 17.53], [1.32, 7.04, 17.7], [1.66, 1.41, 17.7], [4.47, 4.22, 17.87], [2.98, 8.45, 19.19], [5.96, 11.27, 19.19], [2.98, 2.82, 19.19], [5.96, 5.63, 19.19], [1.49, 4.22, 20.51], [4.3, 1.41, 20.68], [4.64, 7.04, 20.68], [1.49, 9.86, 20.85], [5.96, 2.82, 22.17], [2.98, 5.63, 22.17], [5.96, 8.45, 22.17], [2.98, 11.27, 22.17], [4.47, 9.86, 23.49], [1.32, 7.04, 23.66], [1.66, 1.41, 23.66], [4.47, 4.22, 23.83], [2.98, 8.45, 25.15], [5.96, 11.27, 25.15], [2.98, 2.82, 25.15], [5.96, 5.63, 25.15], [1.49, 4.24, 26.49], [4.31, 1.39, 26.64], [4.63, 7.04, 26.64], [1.48, 9.88, 26.75], [0.04, 2.8, 28.17], [2.96, 5.66, 28.16], [5.95, 8.52, 28.07], [2.91, 0.02, 28.13], [4.22, 9.62, 29.45], [1.4, 7.25, 29.65], [1.94, 1.63, 29.65], [4.24, 3.98, 29.81], [5.89, 0.16, 30.18], [5.56, 5.81, 30.24], [4.71, 4.02, 50.48], [1.72, 4.02, 50.6], [1.73, 4.02, 47.61], [4.7, 4.02, 47.57], [4.7, 4.02, 44.61], [1.72, 4.02, 44.61], [1.72, 4.02, 41.62], [4.7, 4.02, 41.62], [4.7, 4.02, 38.64], [1.72, 4.02, 38.64], [1.7, 4.03, 35.65], [4.68, 4.01, 35.68], [4.63, 3.94, 32.77], [1.64, 4.09, 32.72], [4.71, 9.65, 50.48], [1.72, 9.65, 50.6], [1.73, 9.65, 47.61], [4.7, 9.65, 47.57], [4.7, 9.65, 44.61], [1.72, 9.65, 44.61], [1.72, 9.65, 41.62], [4.7, 9.65, 41.62], [4.7, 9.65, 38.64], [1.72, 9.65, 38.64], [1.7, 9.67, 35.64], [4.68, 9.61, 35.64], [4.62, 9.63, 32.68], [1.66, 9.7, 32.71], [1.73, 6.83, 50.48], [4.7, 6.83, 50.6], [4.71, 6.83, 47.61], [1.72, 6.83, 47.57], [1.72, 6.83, 44.61], [4.7, 6.83, 44.61], [4.7, 6.83, 41.62], [1.72, 6.83, 41.62], [1.72, 6.83, 38.64], [4.7, 6.83, 38.64], [4.72, 6.81, 35.71], [1.74, 6.85, 35.64], [1.74, 6.9, 32.68], [4.73, 6.79, 32.45], [1.73, 1.2, 50.48], [4.7, 1.2, 50.6], [4.71, 1.2, 47.61], [1.72, 1.2, 47.57], [1.72, 1.2, 44.61], [4.7, 1.2, 44.61], [4.7, 1.2, 41.62], [1.72, 1.2, 41.62], [1.72, 1.2, 38.64], [4.7, 1.2, 38.64], [4.74, 1.18, 35.67], [1.75, 1.22, 35.68], [1.82, 1.26, 32.69], [4.78, 1.15, 32.69]], "relaxed_positions_A": [[3.03, 8.52, 8.35], [2.38, 1.93, 7.0], [2.22, 3.55, 8.72], [3.95, 1.73, 8.88], [4.96, 6.93, 8.57], [1.2, 10.2, 8.89], [0.1, 2.87, 10.23], [3.17, 5.8, 10.18], [5.89, 8.48, 10.2], [2.9, 0.02, 10.33], [4.44, 9.88, 11.6], [1.32, 7.05, 11.69], [1.61, 1.42, 11.82], [4.48, 4.24, 11.88], [2.98, 8.45, 13.23], [5.96, 11.27, 13.23], [2.98, 2.82, 13.23], [5.96, 5.63, 13.23], [1.49, 4.22, 14.55], [4.3, 1.41, 14.72], [4.64, 7.04, 14.72], [1.49, 9.86, 14.89], [5.96, 2.82, 16.21], [2.98, 5.63, 16.21], [5.96, 8.45, 16.21], [2.98, 11.27, 16.21], [4.47, 9.86, 17.53], [1.32, 7.04, 17.7], [1.66, 1.41, 17.7], [4.47, 4.22, 17.87], [2.98, 8.45, 19.19], [5.96, 11.27, 19.19], [2.98, 2.82, 19.19], [5.96, 5.63, 19.19], [1.49, 4.22, 20.51], [4.3, 1.41, 20.68], [4.64, 7.04, 20.68], [1.49, 9.86, 20.85], [5.96, 2.82, 22.17], [2.98, 5.63, 22.17], [5.96, 8.45, 22.17], [2.98, 11.27, 22.17], [4.47, 9.86, 23.49], [1.32, 7.04, 23.66], [1.66, 1.41, 23.66], [4.47, 4.22, 23.83], [2.98, 8.45, 25.15], [5.96, 11.27, 25.15], [2.98, 2.82, 25.15], [5.96, 5.63, 25.15], [1.48, 4.22, 26.49], [4.3, 1.38, 26.64], [4.65, 7.05, 26.63], [1.48, 9.87, 26.76], [0.03, 2.78, 28.16], [2.96, 5.67, 28.13], [5.93, 8.53, 28.08], [2.9, 0.01, 28.14], [4.21, 9.62, 29.46], [1.4, 7.25, 29.66], [1.94, 1.63, 29.65], [4.24, 3.97, 29.83], [5.87, 0.19, 30.16], [5.59, 5.77, 30.22], [4.7, 4.03, 50.49], [1.72, 4.03, 50.61], [1.72, 4.02, 47.62], [4.7, 4.02, 47.58], [4.7, 4.02, 44.62], [1.72, 4.02, 44.62], [1.72, 4.02, 41.64], [4.7, 4.02, 41.64], [4.7, 4.02, 38.65], [1.72, 4.02, 38.65], [1.69, 4.04, 35.66], [4.67, 4.02, 35.71], [4.62, 3.96, 32.79], [1.63, 4.1, 32.73], [4.7, 9.66, 50.49], [1.72, 9.66, 50.61], [1.72, 9.66, 47.62], [4.7, 9.66, 47.58], [4.7, 9.66, 44.62], [1.72, 9.66, 44.62], [1.72, 9.66, 41.64], [4.7, 9.66, 41.64], [4.7, 9.66, 38.65], [1.72, 9.66, 38.65], [1.7, 9.68, 35.65], [4.68, 9.63, 35.66], [4.62, 9.64, 32.68], [1.66, 9.71, 32.73], [1.72, 6.84, 50.49], [4.7, 6.84, 50.61], [4.7, 6.84, 47.62], [1.72, 6.84, 47.58], [1.72, 6.84, 44.62], [4.7, 6.84, 44.62], [4.7, 6.84, 41.64], [1.72, 6.84, 41.64], [1.72, 6.84, 38.65], [4.7, 6.84, 38.65], [4.72, 6.83, 35.7], [1.73, 6.86, 35.67], [1.74, 6.91, 32.7], [4.72, 6.81, 32.51], [1.72, 1.21, 50.49], [4.7, 1.21, 50.61], [4.7, 1.21, 47.62], [1.72, 1.21, 47.58], [1.72, 1.21, 44.62], [4.7, 1.21, 44.62], [4.7, 1.21, 41.64], [1.72, 1.21, 41.64], [1.72, 1.21, 38.65], [4.7, 1.21, 38.65], [4.73, 1.18, 35.67], [1.75, 1.22, 35.69], [1.81, 1.27, 32.7], [4.77, 1.17, 32.69]], "largest_force_eV_per_A": 0.038}, "notes_on_the_results": {"known_limit": "Our DFT code often warns that a k-mesh, which is shifted off Γ, lacks the crystal's symmetry. For 107 bulk crystals with that warning, the HSE06 gaps were within 0.1 eV of VASP's. Its effect on the slabs is untested. ", "warnings": ["CdGeAs₂'s bare levels, and so the dipole, are those of its partly filled plane, and may be far from a real surface's. So may the line-up, where the crystals hardly bond.", "Alone, the slab of CdGeAs₂ has rearranged, moving an atom of Ge by 1.3 Å. Its bare levels are that slab's, and the work is measured against it."]}, "run_times": ["structure search with the learned potential PET-MAD and D3 (120 atoms): 198 s on 16 vCPUs (AMD EPYC).", "r²SCAN+rVV10 potentials and edges of a bulk crystal in our DFT code, 2 runs (2 to 8 atoms): 8 to 9 s each on 16 vCPUs (AMD EPYC).", "HSE06 band edges of a bulk crystal in our DFT code, 2 runs (2 to 8 atoms): 5 to 21 s each on 16 vCPUs (AMD EPYC).", "r²SCAN+rVV10 relaxation of a slab in our DFT code, 5 runs (56 to 120 atoms): 71 to 907 s each on 16 vCPUs (AMD EPYC, Intel Xeon).", "r²SCAN+rVV10 single point of a slab in our DFT code, 5 runs (56 to 120 atoms): 48 to 306 s each on 16 vCPUs (Intel Xeon)."]}